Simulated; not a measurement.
{"property": "cleavage with guests", "host": "TaN", "host_structure": "WC-type", "plane": "(1 0 -1 0)", "guest": "C on N sites", "coverage": "2.95 per nm², which is 1 in 4 of the plane's own cells", "series": ["The cleavage of WC-type TaN on (1 0 -1 0), with guests on N sites, 1 in 4 cells", "The cleavage of WC-type TaN on (1 0 -1 0), with C on N sites"], "definition": "The guests lie in an ordered sheet at the cut. The work of separation is the energy to part the crystal at a cut, per unit area, and so is the sum of the two new faces' energies. The rigid one moves the two sides apart with no atom relaxed, and the traction is its slope with the opening. The relaxed work's change for each guest is the guest's energy on the new face less that in the crystal, which is the segregation energy in Rice and Wang's theory of embrittlement. A negative one weakens the crystal. The number of guests is fixed, as in a fast fracture, and every cell is neutral. The relaxed work takes them from their lowest form in the crystal to their lowest on a face, and the rigid one parts the crystal as it has relaxed around them. The rigid values are those of one cut. The cut one layer further along, or one that leaves the guests on the other half, can be weaker. Other defects of the same atoms in the crystal, such as an interstitial guest beside a vacancy, weren't searched, and may be lower. The z axis is the plane's normal, so a slab's upper face is (1 0 -1 0).", "method": "r²SCAN in VASP 6.6.1 (a patched build), on 40 sites that are 12.7 Å thick, in a cell of 5.87 × 6.47 Å at 63°, with about 12.5 Å of vacuum once they're apart. The learned potential PET-MAD ranked the plane's cuts, of which r²SCAN's lowest was taken, and searched the clean faces for a reconstruction in this cell. It then relaxed the guest from the faces' outermost N sites, and from each sort of N site in the crystal, in 34 relaxations. r²SCAN relaxed the lowest forms, and every value and structure here is DFT's. In the crystal the plane's lattice and the cell's lean were held, and its height relaxed on the coarser mesh, so the traction at no opening isn't quite zero. Moments were tried with the guest in the crystal and on a face. In the guest's relaxations, the host's own atoms were given moments only on a face whose clean form has some. Proposed forms in which a layer peels off were left out, since in a metastable crystal they begin another phase. So were clean faces on which the search's heat or hard shakes had put an atom on another element's site, or sunk one metal below another, which takes diffusion. The slab's middle, with 8 of its atoms, was held as in the crystal. The rest was relaxed on 16 k-points, and the energy is on 48 k-points, with Methfessel–Paxton smearing of 0.2 eV and, where its faces differ, a dipole correction. A relaxation had that only if the slab has a gap and its two vacuum levels differ by over 1 eV. The closed cell has the same points in the plane, and its cut was opened by lengthening its third vector, with fewer points along that as it opens, which can move the curve's tail by up to 3% of the work. All values are from plane waves to 600 eV and the PAW datasets Ta_sv_GW, N_GW_new and C_GW_new. Stresses were corrected for the basis's Pulay stress. Moments, parallel on each face, were tried on any d elements among the atoms that lose bonds, and then also on any C or N that loses about three or more. A magnetic state is given if it's over 4 meV lower, so where moments are just setting in, a traction can be too high by a few per cent of the peak. PBEsol, RPBE and r²SCAN+rVV10 repeated the key energies, and the traction at r²SCAN's peak, as single points on its structures, strained to their own lattices, but for r²SCAN+rVV10, which is on r²SCAN's. The other functionals had the starting moments of r²SCAN's magnetic states, and tried no others. Bader's charges are from critic2. Neighbours are listed out to 2.72 Å, or to 1.22 times the nearest one's distance if that is more, and gaps are those on the k-mesh. There is no spin–orbit coupling, zero-point motion or temperature.", "known_errors": "Values of this sort haven't been checked against measurements. In a few tests, a finer k-mesh, a thicker slab or single points in a second code, our DFT code, moved a guest's change in the relaxed work by about 0.01 eV, or under 1% of its cell's work. A harder search of 9 random cases moved none by over 0.01 eV. Those forms are included, but a face, or a guest on a site, may have a lower one too. The changes in the rigid work and the traction depend far more on the guest's form, and on how it lies to the cut: with N in AlN, two equally low forms give the first as 0.0 and −1.0 eV. ", "doubts": ["Some of these results are doubtful; see the notes after them."], "change_in_the_relaxed_work_eV_per_guest": {"r2SCAN": 0.17, "PBEsol": 0.32, "RPBE": 0.3, "r2SCAN+rVV10": 0.16}, "agreement_on_that_change": "The methods agree on the sign. They span 0.16 eV, or 67% of their mean size.", "change_in_the_relaxed_work_percent": {"r2SCAN": 2.0, "PBEsol": 3.6, "RPBE": 4.8, "r2SCAN+rVV10": 1.6}, "change_in_the_rigid_work_eV_per_guest": {"r2SCAN": null, "PBEsol": -0.56, "RPBE": -0.55, "r2SCAN+rVV10": null}, "change_in_the_peak_traction_percent": {"r2SCAN": -9.7, "PBEsol": -8.6, "RPBE": -9.7, "r2SCAN+rVV10": -9.4}, "agreement_on_the_traction's_change": "The methods agree on the sign. They span 1.1 percentage points, or 12% of their mean size.", "relaxed_work_of_separation_J_per_m2": {"with_guests": {"r2SCAN": 4.25, "PBEsol": 4.35, "RPBE": 3.06, "r2SCAN+rVV10": 5.01}, "clean": {"r2SCAN": 4.17, "PBEsol": 4.2, "RPBE": 2.92, "r2SCAN+rVV10": 4.94}}, "peak_traction_GPa": {"with_guests": {"r2SCAN": 56.8, "PBEsol": 57.5, "RPBE": 50.0, "r2SCAN+rVV10": 58.9}, "clean": {"r2SCAN": 62.9, "PBEsol": 63.0, "RPBE": 55.3, "r2SCAN+rVV10": 65.0}}, "cut": {"bonds_broken_in_the_cell": "8 Ta–N of 2.23 Å", "outermost_atoms": "4 N on the upper face and 4 Ta on the lower", "gap_between_its_atomic_planes_ang": 1.7}, "perfect_crystal_r2SCAN": {"space_group": "P-6m2 (187)", "conventional_cell_to_which_the_indices_refer": {"a_ang": 2.936, "c_ang": 2.885, "gamma": 120.0}, "atoms": [{"element": "Ta", "neighbours_ang": "6 N at 2.226", "bader_charge_e": 1.64}, {"element": "N", "neighbours_ang": "6 Ta at 2.226", "bader_charge_e": -1.64}]}, "guest_in_the_crystal_r2SCAN": {"distance_from_the_cut's_middle_ang": 1.7, "neighbours_ang": "6 Ta at 2.221", "bader_charge_e": -1.7, "expansion_along_the_normal_ang": 0.02, "starts_on_the_coarser_mesh": [{"start": "one of the search's", "ended": "as the one given"}], "structure": {"cell_ang": [[0.0, -5.872, 0.0], [5.769, -2.936, 0.0], [0.0, -1.468, 12.733]], "atoms_ang": ["Ta -0.005 -1.464 0.852", "Ta 0.000 -2.936 3.398", "N -1.442 -1.471 4.260", "Ta 0.000 -4.403 5.944", "N -1.442 -2.936 6.793", "Ta 0.000 -5.872 8.487", "N -1.442 -4.404 9.332", "Ta 0.000 -7.340 11.034", "N -1.442 -5.866 11.871", "Ta 2.890 -1.471 0.852", "N 1.443 0.000 1.708", "Ta 2.889 -2.936 3.397", "N 1.443 -1.468 4.252", "Ta 2.884 -4.404 5.944", "N 1.443 -2.936 6.792", "Ta 2.884 -5.872 8.487", "N 1.442 -4.404 9.332", "Ta 2.884 -7.339 11.030", "N 1.442 -5.872 11.872", "Ta 5.764 -1.471 0.852", "N 4.327 0.000 1.697", "Ta 5.765 -2.936 3.397", "N 4.327 -1.464 4.260", "Ta 5.769 -4.404 5.944", "N 4.327 -2.936 6.793", "Ta 5.769 -5.872 8.487", "N 4.327 -4.404 9.333", "Ta 5.770 -7.339 11.030", "N 4.327 -5.877 11.871", "Ta 8.659 -1.464 0.852", "N 7.210 0.000 1.708", "Ta 8.654 -2.936 3.398", "N 7.211 -1.468 4.252", "Ta 8.654 -4.403 5.944", "N 7.211 -2.936 6.792", "Ta 8.654 -5.872 8.487", "N 7.212 -4.404 9.332", "Ta 8.654 -7.340 11.034", "N 7.211 -5.872 11.872", "C -1.442 0.000 1.699"]}}, "guest_on_a_face_r2SCAN": {"face": "lower", "height_over_the_host's_outermost_atom_ang": -0.13, "neighbours_ang": "4 Ta at 2.090, 1 Ta at 2.646", "bader_charge_e": -1.76, "work_function_eV": {"upper_face": 5.45, "lower_face": 4.07}, "starts_on_the_coarser_mesh": [{"start": "one of the search's", "ended": "as the one given"}], "structure": {"cell_ang": [[0.0, -5.872, 0.0], [5.769, -2.936, 0.0], [0.0, 0.0, 23.5]], "atoms_ang": ["Ta 1.447 -1.469 6.435", "Ta 0.000 -2.936 8.771", "N -1.439 -1.463 9.648", "Ta 0.000 -4.404 11.335", "N -1.442 -2.936 12.183", "Ta 0.000 -5.872 13.887", "N -1.442 -4.404 14.727", "Ta 0.000 -7.341 16.487", "N -1.442 -5.872 17.087", "Ta 4.323 -1.468 6.435", "N 2.876 0.000 5.960", "Ta 2.884 -2.936 8.775", "N 1.440 -1.463 9.648", "Ta 2.885 -4.404 11.335", "N 1.443 -2.936 12.183", "Ta 2.885 -5.872 13.888", "N 1.443 -4.404 14.727", "Ta 2.885 -7.340 16.487", "N 1.442 -5.872 17.087", "Ta 7.216 -1.468 6.435", "N 5.770 0.000 6.027", "Ta 5.770 -2.936 8.739", "N 4.330 -1.474 9.648", "Ta 5.770 -4.404 11.335", "N 4.327 -2.936 12.183", "Ta 5.770 -5.872 13.888", "N 4.328 -4.404 14.727", "Ta 5.770 -7.339 16.487", "N 4.327 -5.872 17.087", "Ta 10.092 -1.469 6.435", "N 8.664 0.000 5.960", "Ta 8.655 -2.936 8.775", "N 7.209 -1.474 9.648", "Ta 8.654 -4.404 11.335", "N 7.212 -2.936 12.183", "Ta 8.654 -5.872 13.888", "N 7.212 -4.404 14.727", "Ta 8.654 -7.340 16.487", "N 7.212 -5.872 17.087", "C 0.000 0.000 6.093"]}}, "clean_slab_r2SCAN": {"work_function_eV": {"upper_face": 5.45, "lower_face": 3.86}, "largest_move_from_the_crystal's_sites_ang": 1.84}, "rigid_opening_with_guests_r2SCAN": {"columns": ["opening_ang", "energy_J_per_m2", "traction_GPa", "largest_moment_muB"], "rows": ["0 | 0.0 | -0.35 | –", "0.25 | 0.665 | 45.5 | –", "0.45 | 1.707 | 56.1 | –", "0.52 | 2.103 | 56.8 | –", "0.65 | 2.835 | 55.5 | –", "0.9 | 4.13 | 47.4 | –", "1.4 | 5.746 | 13.9 | 0.64", "2.2 | 6.348 | 4.02 | 0.73", "apart | 6.613 | – | 0.24"]}, "rigid_opening_clean_r2SCAN": {"columns": ["opening_ang", "energy_J_per_m2", "traction_GPa", "largest_moment_muB"], "rows": ["0 | 0.0 | 0.01 | –", "0.25 | 0.727 | 50.0 | –", "0.45 | 1.879 | 62.3 | –", "0.51 | 2.256 | 62.9 | –", "0.65 | 3.128 | 60.9 | –", "0.9 | 4.535 | 50.7 | –", "1.4 | 6.119 | 12.6 | 0.72", "2.2 | 6.695 | 3.99 | 0.78", "apart | 6.938 | – | 0.2"]}, "notes_on_the_results": {"doubts": ["From either of two starts, a single point for PBEsol's value kept under half the moments of the state that it repeats, so it may be another magnetic state's.", "From either of two starts, a single point for RPBE's value kept under half the moments of the state that it repeats, so it may be another magnetic state's.", "r²SCAN gave the host's atoms at the faces moments of up to 0.2 μB, though the crystal isn't a magnet. It tends to overstate metals' magnetism.", "Even in the plane's own cell, the clean faces are a reconstruction that the search found, and which may need heat to form. Relaxed as they were cut, their work without spin is 1.98 J/m², or 48%, higher.", "The guest's site in the crystal loses no whole bond at this cut, so the guest changes the rigid work and the traction only indirectly.", "In r²SCAN, with or without rVV10, the rigid cut's Ta face has several magnetic orders, and the cuts with and without the guest needn't be in the same one, so those two changes in the rigid work aren't given."]}, "run_times": ["r²SCAN relaxation of the crystal, in VASP (2 atoms): 229 s on 16 vCPUs (AMD EPYC).", "a search of cuts and their faces on the learned potential PET-MAD (10 atoms): 109 s on 16 vCPUs (AMD EPYC).", "r²SCAN relaxation of a slab, in VASP, 2 runs (10 atoms): 263 to 290 s each on 16 vCPUs (AMD EPYC).", "r²SCAN trial of moments, in VASP (10 atoms): 219 s on 16 vCPUs (AMD EPYC).", "r²SCAN relaxation of a slab, from a shake, in VASP (10 atoms): 478 s on 16 vCPUs (AMD EPYC).", "a search of faces in a wider cell on the learned potential PET-MAD (40 atoms): 562 s on 16 vCPUs (AMD EPYC).", "r²SCAN relaxation of a slab, in VASP, 2 runs (40 atoms): 622 to 1,722 s each on 32 vCPUs (AMD EPYC).", "r²SCAN trial of moments, in VASP, 4 runs (40 atoms): 694 to 1,871 s each on 32 vCPUs (AMD EPYC, Intel Xeon).", "r²SCAN relaxation of a slab, from a shake, in VASP (40 atoms): 2,639 s on 32 vCPUs (AMD EPYC).", "a search of a guest's sites on the learned potential PET-MAD (40 atoms): 89 s on 16 vCPUs (AMD EPYC).", "r²SCAN single point of the closed cell, in VASP, 3 runs (40 atoms): 424 to 782 s each on 32 vCPUs (AMD EPYC).", "r²SCAN single point of a slab, in VASP, 5 runs (40 atoms): 1,896 to 8,633 s each on 32 vCPUs (AMD EPYC).", "r²SCAN single point of a partly opened cut, in VASP, 14 runs (40 atoms): 965 to 4,632 s each on 32 vCPUs (AMD EPYC, Intel Xeon).", "PBEsol relaxation of the crystal, in VASP (2 atoms): 56 s on 16 vCPUs (AMD EPYC).", "PBEsol single point of the closed cell, in VASP, 2 runs (40 atoms): 699 to 723 s each on 32 vCPUs (AMD EPYC, Intel Xeon).", "PBEsol single point of a slab, in VASP, 6 runs (40 atoms): 795 to 2,892 s each on 32 vCPUs (AMD EPYC, Intel Xeon).", "PBEsol single point of a partly opened cut, in VASP, 2 runs (40 atoms): 984 to 1,910 s each on 32 vCPUs (AMD EPYC).", "RPBE relaxation of the crystal, in VASP (2 atoms): 53 s on 16 vCPUs (AMD EPYC).", "RPBE single point of the closed cell, in VASP, 2 runs (40 atoms): 545 to 761 s each on 32 vCPUs (AMD EPYC).", "RPBE single point of a slab, in VASP, 6 runs (40 atoms): 1,033 to 4,256 s each on 32 vCPUs (AMD EPYC, Intel Xeon).", "RPBE single point of a partly opened cut, in VASP, 2 runs (40 atoms): 849 to 906 s each on 32 vCPUs (Intel Xeon).", "r²SCAN+rVV10 single point of the closed cell, in VASP, 2 runs (40 atoms): 852 to 1,363 s each on 32 vCPUs (AMD EPYC).", "r²SCAN+rVV10 single point of a slab, in VASP, 4 runs (40 atoms): 1,853 to 5,501 s each on 32 vCPUs (AMD EPYC, Intel Xeon).", "r²SCAN+rVV10 single point of a partly opened cut, in VASP, 2 runs (40 atoms): 1,014 to 1,165 s each on 32 vCPUs (AMD EPYC, Intel Xeon).", "r²SCAN relaxation of the crystal with its guest, in VASP, 2 runs (40 atoms): 917 to 1,009 s each on 32 vCPUs (AMD EPYC)."]}